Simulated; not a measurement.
{"formula": "GaCrTi3Se8", "space_group": "R3m", "property": "a calculation that gave no result", "of": {"calculation": "a fit to the energies of spin orders", "settings": {"transition": "Néel"}}, "method": {"name": "a fit to the energies of spin orders, for the crystal as relaxed in r²SCAN", "program": "The DFT code for the ground state"}, "notes": ["The remaining notes are on the crystal's structure and ground state.", "r²SCAN can choose the wrong magnetic order, or give one to a crystal that really has none."], "caution": "The crystal's structure or ground state is in some doubt; see the notes after the results.", "structure": {"cell": {"a": 7.391, "c": 18.19}, "sites": [["Ga", "3a", 0, 0, 0], ["Cr", "3a", 0, 0, 0.3777], ["Ti", "9b", 0.1879, 0.8121, 0.1995], ["Se", "3a", 0, 0, 0.1321], ["Se", "3a", 0, 0, 0.6242], ["Se", "9b", 0.1671, 0.8329, 0.453], ["Se", "9b", 0.1787, 0.8213, 0.9528]], "relaxed_in": "r²SCAN", "starting_structure": "a guess, made by putting other elements into another crystal's structure, and relaxing or resizing it with learned potentials"}, "ground_state": {"method": "r²SCAN", "program": "dft", "energy_above_hull_meV_per_atom": 1, "magnetic_order": "antiferromagnetic"}, "notes_on_the_results": {"notes": ["The calculation in r²SCAN gave no ordering temperature. The couplings were to be fitted to the energies of collinear orders. 13 runs were made, in cells of up to 26 atoms, of which 4 are left out, for moments that changed their sizes or directions. The k-meshes have 32 to 64 points. The order's distortion, which is averaged out of the structure, is left out of these runs too. It lowers the calculated order, so the model can understate that order's stability and its ordering temperature. That leaves too few to fix the couplings, so there are no values. Spins that turn over or change size with their order don't follow a Heisenberg model.", "The remaining notes are on the crystal's structure and ground state.", "In its magnetic order, a distortion shifts atoms by up to 0.06 Å, which is averaged out in the structure that is given.", "Calculated moments can open a gap as narrow as this crystal's in one that is really a metal, as r²SCAN's do in TaSe₂, though a real gap may also be wider."]}, "run_times": {"this_calculation": ["r²SCAN single point, 11 runs (spin-polarised): from 17 s to 3.5 min (both of those: 26 atoms, 36 k-points) on 16 vCPUs, summing to 8.9 min.", "r²SCAN single point, 2 runs (13 atoms, 4×4×4 k-mesh, spin-polarised): 84 s to 1.8 min each on 4 vCPUs (Intel Xeon).", "Together these used 2.6 vCPU-hours."]}}